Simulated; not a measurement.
{"property": "local vibrational modes of a defect", "host": "hafnon, HfSiO₄", "formula": "HfSiO4", "defect": "P on a site of Si", "symbol": "P_Si", "charge": "+1", "space_group_of_the_host": "I4_1/amd", "series": ["Local modes of an atom on a site of Si in hafnon, HfSiO₄", "Local modes of P_Si in hafnon, HfSiO₄, by charge", "Local modes of P_Si(+1) across hosts"], "method": "Every value is calculated by DFT, and not measured, in the plane-wave PAW program VASP 6.6.1, and is in the meta-GGA r²SCAN unless it's under another method's name. The cell has 96 sites, on the lattice of r²SCAN in our DFT code, with one mean-value k-point, a cutoff of 500 eV and the PAW files Hf_sv_GW, O_GW_new, P_GW and Si. Its charge has a uniform background, and its forces no correction for that. Each run began with a rough one in PBEsol, from neutral atoms, whose mismatch in charge can set off a BRMIX warning there. The form and spin that it starts from were the lowest at this charge in HSE06, in a search of many sites, shapes and spins in our DFT code, on an earlier build, in which this charge is stable for some Fermi levels. That leaves out states whose carrier spreads into the host's bands. Such a search misses a lower form in about 4% of cases. r²SCAN relaxed that start, and moved the light atom (P#1) by ±0.02 Å along three axes. The other force constants began as the perfect supercell's in r²SCAN, with guessed springs for new bonds. Those that a local mode needs were then calculated, by further moves along it, until at least 95% of it lay along calculated moves. That analysis is by our own code. To compare methods, the screened hybrid HSE06 and the GGAs PBEsol and RPBE were each set to relax the defect in that cell, and to move it there along the highest of those modes, up to three (only the highest of a degenerate set), allowing for a small change in their shape. All keep that one lattice. Each method's own would change its values. There is no dispersion term, spin–orbit coupling, temperature or zero-point expansion of the lattice.", "lab_check": "For modes of heavier atoms, r²SCAN passed a check against 45 measured lines in semiconductors, with none in an oxide. It found no mode for one. Its harmonic values of the rest were 2.0% off on average and 9% at worst, and its changes between defects in one host were 8% off, with the right sign in 269 of the 270 that were over 3%. HSE06 was about 2% off, and PBEsol and RPBE 3 to 4% too low. Over both H and heavier atoms, 45 isotope shifts were 4.6% off. Most of the measured lines were read in abstracts, reviews and tables, and no mode in a gap of the host's bands was among them.", "known_error": "In 95 defects in oxides, nitrides and other crystals with wide gaps, a cell of about twice this size changed local modes by 0.5% on average and 2.6% at most, but for one that relaxed otherwise. A 2×2×2 k-mesh changed those of about 120 defects by 0.2% on average and 3% at most. Harder PAW files at 950 eV changed 115 defects' modes by 0.5% on average and 7% at most. Moving every atom changed three defects' by at most 0.2%. A mode near a band's edge can count as local in one cell and not in another, and one can be missed if it's weakly localised, above all in a gap, or if it lies mostly on a displaced neighbour. Under 1,000 cm⁻¹ HSE06's values, which come from its forces, are now and then rough. ", "definitions": "A local mode here lies outside the perfect crystal's phonon bands (over 1% above their top, or in a gap and 2.5% clear of them), and has at least 30% of its kinetic energy on the light atoms and their neighbours. The defect's other atoms may have modes of their own, which are given apart, and only where they were calculated and lie over 2% above the bands. The point group is that of the atoms within about 3 Å of the defect, to 0.05 Å. Modes that it makes degenerate are given as one, at their mean, since the cell's shape and its k-points can split them, and can lower the point group too. Wavenumbers are harmonic unless they're called anharmonic, and are for each element's commonest isotope. Whether a mode shows in infrared absorption or Raman scattering isn't calculated. A light atom's force constants and own wavenumbers are with every other atom held, along its three principal axes, and aren't lines of a spectrum. Its quartiles are those of the wavenumbers among which its kinetic energy along that axis is shared once all atoms move. Inside the host's bands these are rough, since they rest mostly on the perfect crystal's force constants, and are no sharp lines. A small v is a vacancy.", "structure_in_r²SCAN": {"shape": "One P lies on a 4-fold site of Si, with 4 O at 1.54 Å.", "point_group": "D2d", "atoms_Å": {"P#1": "0.000 0.000 0.000", "O#2": "0.000 1.176 0.994", "O#3": "1.176 0.000 -0.994", "O#4": "-1.176 0.000 -0.995", "O#5": "0.000 -1.176 0.995"}, "largest_force_left_eV/Å": 0.005}, "electrons_in_r²SCAN": {"net_spin_μB": 0, "least_gap_within_one_spin_at_the_k_point_eV": 5.89, "energies_of_other_net_spins_above_it_unrelaxed_eV": {"2 μB": 5.9}}, "top_of_the_host's_phonon_bands_in_r²SCAN": "1117 cm⁻¹, from the force constants of a perfect cell of 180 sites. Those lack the long-range field of the longest longitudinal optical waves, which may lie higher, or in a gap. Without that field a gap among the optical bands can also close, and a mode in it then isn't listed.", "local_modes": [{"r²SCAN_wavenumber_cm⁻¹": 1137, "degeneracy": 1, "lies": "2% above the host's phonon bands, but so near them that the longest longitudinal optical waves, which the cell lacks, may reach it", "shares_of_its_kinetic_energy": {"P#1": 0.29, "O#2": 0.11, "O#3": 0.11, "O#5": 0.11, "O#4": 0.11}, "moves_for_a_longest_of_1": {"P#1": "0.00 0.00 1.00", "O#2": "0.00 -0.69 -0.51", "O#3": "0.69 0.00 -0.51", "O#4": "-0.68 0.00 -0.50", "O#5": "0.00 0.69 -0.51"}, "changes_of_bonds_with_those_moves": {"P#1–O#2": -1.5, "P#1–O#4": 1.49, "P#1–O#3": 1.5, "P#1–O#5": -1.49}, "direction_of_P#1's_move": "0° from the c axis", "by_method_cm⁻¹": {"r²SCAN": 1137, "HSE06": 1148, "PBEsol": 1116, "RPBE": 1126}, "methods'_range_as_%_of_their_mean": 2.8}], "light_atoms_in_r²SCAN": [{"atom": "P#1", "neighbours_Å": {"O#2": 1.54, "O#4": 1.54, "O#3": 1.54, "O#5": 1.54}, "principal_axes": [{"axis": "0.00 0.00 1.00", "force_constant_eV/Å²": 74.4, "own_wavenumber_cm⁻¹": 808, "quartiles_cm⁻¹": [370, 690, 1140]}, {"axis": "0.56 0.83 0.00", "force_constant_eV/Å²": 56.6, "own_wavenumber_cm⁻¹": 705, "quartiles_cm⁻¹": [330, 540, 1050]}, {"axis": "0.83 -0.56 0.00", "force_constant_eV/Å²": 56.6, "own_wavenumber_cm⁻¹": 705, "quartiles_cm⁻¹": [340, 540, 1050]}]}], "bonds_by_method_Å": {"mean from P#1 to O#2, O#4, O#3 and O#5": {"r²SCAN": 1.54, "HSE06": 1.539, "PBEsol": 1.55, "RPBE": 1.55}}, "host_crystal": {"primitive_cell_Å": ["3.2906 3.2906 2.9854", "-3.2906 -3.2906 2.9854", "3.2906 -3.2906 -2.9854"], "supercell_matrices": {"96 sites": [[-2, 0, 0], [0, 0, -2], [-2, -2, -2]]}}, "run_times": ["r²SCAN relaxation, force constants and local modes, in VASP, in the small cell (96 atoms): 2,993 s on 16 vCPUs (AMD EPYC).", "HSE06 relaxation and displacements, in VASP, in the small cell (96 atoms): 1,893 s on 32 vCPUs (Intel Xeon).", "PBEsol relaxation and displacements, in VASP, in the small cell (96 atoms): 379 s on 16 vCPUs (AMD EPYC).", "RPBE relaxation and displacements, in VASP, in the small cell (96 atoms): 413 s on 16 vCPUs (AMD EPYC).", "r²SCAN single point at another spin, in VASP, in the small cell, begun again by direct minimisation as density mixing had failed (96 atoms): 2,139 s on 16 vCPUs (AMD EPYC)."]}